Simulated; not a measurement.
{"material": "amorphous Mg₃₅Al₃₁Si₁₈Y₁₆ oxide", "family": "silicate, aluminate and oxynitride glasses", "design": {"Al": 31, "Mg": 35, "Sr": 0, "La": 0, "Y": 16, "Sc": 0, "Ta": 0, "Ti": 0, "nitrogen": 0}, "nominal_atomic_percent": {"Mg": 14.49, "Al": 12.84, "Si": 7.45, "Y": 6.62, "O": 58.59}, "method": "One small cell of this glass, which a learned potential quenched from the melt. r²SCAN in the DFT code relaxed the atoms without spin, in a cell whose volume the potential had set, and HSE06 was run on the result. A gap lies between a cell's highest filled and lowest empty levels at Γ, so tail and defect states count. The formation energy is from the elements' crystals and O₂ and N₂ molecules, with no correction. The quench is many orders of magnitude faster than any real melt's, and the glass has no hydrogen or pores, so a deposited film may be denser or lighter. This composition may crystallise or unmix when it is really melted.", "check_against_measurements": "None of these values has been checked against measurements.", "atoms_in_the_cell": {"Al": 11, "Mg": 12, "O": 48, "Si": 6, "Y": 5}, "shows_crystalline_order": false, "formation_energy_ev_per_atom": -3.108, "r2scan_gap_ev": 3.705, "hse06_gap_ev": 4.762, "relaxation": {"converged": true, "steps": 7, "energy_change_ev": -0.09, "largest_force_left_ev_per_angstrom": 0.02}, "structure_from_the_learned_potential": {"cubic_cell_side_angstrom": 10.031, "positions_angstrom": {"Al": [[3.08, 0.088, 8.438], [8.441, 1.881, 8.352], [8.955, 6.735, 5.871], [2.629, 9.45, 3.312], [1.153, 2.581, 8.201], [2.712, 5.38, 9.059], [6.428, 3.075, 0.269], [9.667, 0.24, 3.52], [5.448, 8.453, 5.261], [1.506, 2.341, 3.453], [4.317, 0.556, 0.987]], "Mg": [[0.737, 7.964, 7.785], [3.01, 0.638, 5.897], [9.003, 2.919, 5.304], [9.192, 3.052, 1.286], [7.441, 8.388, 1.887], [3.214, 7.67, 6.813], [2.658, 8.039, 0.509], [7.118, 5.779, 3.578], [0.329, 7.16, 3.181], [4.168, 3.792, 1.656], [3.74, 6.648, 3.758], [1.117, 0.91, 0.669]], "O": [[2.237, 1.467, 9.136], [2.773, 0.426, 1.744], [7.796, 5.771, 6.803], [4.444, 0.597, 7.42], [4.8, 2.185, 0.461], [9.461, 2.903, 7.272], [5.104, 4.214, 3.349], [7.833, 4.582, 0.098], [7.356, 2.258, 1.57], [3.123, 7.958, 2.403], [2.392, 3.374, 2.352], [8.778, 6.644, 4.176], [3.836, 9.028, 4.78], [5.491, 4.579, 0.509], [6.888, 9.394, 5.449], [0.191, 1.587, 2.448], [1.357, 4.34, 8.525], [9.513, 7.123, 9.047], [0.798, 9.103, 9.974], [3.407, 6.101, 5.677], [2.364, 1.055, 4.184], [7.972, 9.055, 0.009], [6.345, 6.741, 9.156], [0.435, 6.141, 6.596], [6.083, 1.74, 3.84], [8.0, 0.373, 7.576], [1.82, 5.788, 3.304], [5.172, 7.911, 6.964], [7.512, 3.869, 4.367], [5.405, 3.432, 5.916], [6.776, 6.54, 1.763], [9.342, 7.734, 1.658], [9.187, 8.441, 6.405], [6.826, 2.506, 8.688], [2.788, 5.306, 0.813], [5.729, 6.882, 4.508], [4.064, 4.793, 8.1], [0.679, 3.389, 4.566], [5.793, 0.017, 1.809], [2.476, 7.075, 8.68], [4.109, 9.351, 9.704], [0.218, 4.635, 1.436], [9.73, 2.072, 9.59], [2.133, 9.294, 7.203], [0.849, 9.031, 3.592], [2.382, 2.538, 6.816], [8.031, 0.017, 2.868], [9.106, 0.825, 5.146]], "Si": [[9.415, 8.27, 0.157], [1.693, 4.84, 1.982], [6.627, 5.744, 0.363], [8.298, 9.773, 6.099], [5.968, 3.308, 4.377], [6.809, 1.053, 2.558]], "Y": [[6.224, 8.933, 8.602], [5.573, 5.726, 6.683], [1.879, 4.609, 5.91], [9.216, 5.098, 8.405], [4.582, 2.694, 7.855]]}}, "structure_relaxed_by_dft": {"cubic_cell_side_angstrom": 10.031, "positions_angstrom": {"Al": [[3.051, 0.058, 8.457], [8.452, 1.892, 8.34], [8.932, 6.736, 5.883], [2.647, 9.459, 3.306], [1.178, 2.575, 8.205], [2.722, 5.378, 9.045], [6.43, 3.095, 0.264], [9.684, 0.234, 3.509], [5.442, 8.452, 5.267], [1.54, 2.347, 3.45], [4.308, 0.553, 0.996]], "Mg": [[0.735, 7.948, 7.801], [2.966, 0.631, 5.917], [9.048, 2.91, 5.283], [9.203, 3.046, 1.291], [7.425, 8.401, 1.867], [3.206, 7.72, 6.739], [2.714, 7.947, 0.521], [7.1, 5.786, 3.589], [0.289, 7.156, 3.183], [4.184, 3.787, 1.686], [3.725, 6.672, 3.778], [1.124, 0.884, 0.678]], "O": [[2.24, 1.453, 9.156], [2.77, 0.464, 1.762], [7.778, 5.773, 6.817], [4.421, 0.55, 7.442], [4.815, 2.177, 0.461], [9.487, 2.9, 7.256], [5.154, 4.232, 3.346], [7.81, 4.603, 0.096], [7.364, 2.26, 1.554], [3.211, 7.999, 2.401], [2.409, 3.408, 2.354], [8.749, 6.656, 4.191], [3.789, 8.976, 4.846], [5.475, 4.588, 0.526], [6.881, 9.397, 5.414], [0.211, 1.595, 2.458], [1.363, 4.344, 8.504], [9.51, 7.112, 9.066], [0.8, 9.089, 9.971], [3.405, 6.087, 5.682], [2.395, 1.059, 4.187], [7.964, 9.05, 10.005], [6.296, 6.748, 9.18], [0.417, 6.152, 6.611], [6.067, 1.737, 3.801], [7.965, 0.408, 7.538], [1.808, 5.832, 3.271], [5.176, 7.908, 6.967], [7.54, 3.855, 4.369], [5.417, 3.422, 5.89], [6.765, 6.554, 1.777], [9.321, 7.746, 1.656], [9.156, 8.442, 6.422], [6.842, 2.533, 8.685], [2.759, 5.367, 0.806], [5.714, 6.876, 4.531], [4.064, 4.741, 8.109], [0.725, 3.402, 4.565], [5.801, 10.031, 1.801], [2.499, 7.072, 8.654], [4.092, 9.337, 9.723], [0.217, 4.626, 1.438], [9.736, 2.073, 9.588], [2.097, 9.3, 7.212], [0.866, 9.022, 3.575], [2.412, 2.521, 6.83], [8.045, 0.02, 2.849], [9.121, 0.814, 5.134]], "Si": [[9.413, 8.274, 0.157], [1.684, 4.858, 1.98], [6.607, 5.757, 0.388], [8.287, 9.776, 6.081], [6.002, 3.302, 4.36], [6.821, 1.047, 2.535]], "Y": [[6.179, 8.913, 8.618], [5.542, 5.729, 6.699], [1.883, 4.609, 5.961], [9.212, 5.104, 8.403], [4.597, 2.65, 7.804]]}}, "run_times": ["a learned potential's quench at 7 K/ps in LAMMPS, 4 melts to a run, 4 runs (401 atoms): 3,348 to 4,242 s each on 4 vCPUs (AMD EPYC).", "a learned potential's quench of 6 small cells in LAMMPS (82 atoms): 258 s on 4 vCPUs (AMD EPYC).", "r²SCAN relaxation, 6 runs (80 to 82 atoms): 24 to 65 s each on 16 vCPUs (Intel Xeon).", "r²SCAN single point, 6 runs (80 to 82 atoms): 6 to 16 s each on 16 vCPUs (AMD EPYC, Intel Xeon).", "HSE06 single point, 6 runs (80 to 82 atoms): 12 to 26 s each on 16 vCPUs (AMD EPYC, Intel Xeon)."]}